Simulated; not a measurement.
{"material": "Fm-3m CaTe(100) on P2₁/c Ba₂TiO₄(001)", "family": "junctions of semiconductors and insulators", "design": {"substrate": "Ba2TiO4", "film": "CaTe", "fit": 1}, "method": "One abrupt interface between two stoichiometric slabs in vacuum, at 0 K, with the film strained to the substrate. Indices are on the axes of each space group's standard setting. Each crystal was relaxed beforehand in r²SCAN+rVV10 in VASP. The learned potential PET-MAD ranked its faces and endings, and with D3 chose the arrangement, and but for magnetic metals and some other magnets set the film's thinning and inner displacements and each slab's far face, which DFT holds as they are. r²SCAN+rVV10 in our DFT code (PAW, 480 eV, dipole correction) relaxed up to 6 Å on each side of the interface, and the same atoms of each slab alone, for up to three pairs of endings. The values are those of the pair with the highest work of separation less the cost of its two cuts, which is the potential's less what the bare slabs gain in DFT. Band edges are those of the unstrained bulk crystals in HSE06, plus any spin–orbit shift from r²SCAN in VASP, lined up by the atoms' potentials in each slab's middle, and followed to the interface along any field there.", "check_against_measurements": {"summary": "The valence offsets were compared with published measurements on 103 pairs, whatever face was measured, and the conduction offsets on 40, many of them derived from measured gaps. They were 0.91 and 0.93 eV off (root mean square). Half of the valence offsets were within 0.38 eV, but 19 missed by over 1 eV, and the worst by 3.9 eV. Sorted afterwards, those with a face that is said to be made neutral by a partly filled plane, or with a warning of a field, did no better than predicting no change, and those with a gap of over 6 eV were about 1.2 eV off. The work and the dipole are unchecked. About a fifth of the library was added after this comparison: most of its magnets, ordered alloys and semimetals, every crystal of over 24 atoms, and those with Pr, Nd or a noble gas.", "properties": {"valence offset": {"bar": "missed, with a mean error in a change of 0.92 eV, against a bar of 0.35 and 1.76 for predicting no change", "least_change_taken_as_resolved": "0.95 eV"}, "conduction offset": {"bar": "missed, with a mean error in a change of 0.70 eV, against a bar of 0.35 and 1.42 for predicting no change", "least_change_taken_as_resolved": "0.95 eV"}}}, "known_limit": "Our DFT code often warns that a k-mesh, which is shifted off Γ, lacks the crystal's symmetry. For 107 bulk crystals with that warning, the HSE06 gaps were within 0.1 eV of VASP's. Its effect on the slabs is untested.", "warnings": ["Only those faces of Ba₂TiO₄ that have small cells were tried, so it may have one of lower energy.", "Nothing tests how far the two crystals would react in time, or whether this interface could be grown. Other faces, endings or oxygen contents can give very different values."], "caution": "Some of these results are doubtful; see the notes after them.", "substrate": {"formula": "Ba2TiO4", "space_group": "P2_1/c", "lattice_lengths_A": [6.095, 7.654, 11.82], "face": "(001)", "cells_in_the_ending": 1, "outer_planes_before_relaxing": "BaO, O at 0.6 Å, BaTiO₂ at 1.3 Å, BaTiO₂ at 2.9 Å", "on_the_relaxed_bare_face": "each element's outermost atom lies at a depth of 0.0 Å for Ba, 0.4 Å for O and 1.1 Å for Ti", "hse06_gap_eV": 5.76, "r2scan_rvv10_gap_without_spin_orbit_coupling_eV": 4.77, "spin_orbit_coupling_included": true, "bare_ionisation_energy_eV": 5.33, "bare_electron_affinity_eV": -0.44}, "film": {"formula": "CaTe", "space_group": "Fm-3m", "lattice_lengths_A": [6.36, 6.36, 6.36], "face": "(100)", "cells_in_the_ending": 1, "outer_planes_before_relaxing": "CaTe, CaTe at 3.2 Å", "on_the_relaxed_bare_face": "each element's outermost atom lies at a depth of 0.0 Å for Te and 0.2 Å for Ca", "note": "The lattice lengths are the unstrained crystal's, and the bare levels the strained film's.", "hse06_gap_eV": 2.02, "r2scan_rvv10_gap_without_spin_orbit_coupling_eV": 1.9, "spin_orbit_coupling_included": true, "bare_ionisation_energy_eV": 4.65, "bare_electron_affinity_eV": 2.62}, "fit": "7 cells of CaTe(100) on 3 of Ba₂TiO₄(001), with [013] along [110], in 140.0 Å² and 252 atoms; the film is strained by +1.9% and −3.0% in the plane and +0.4% along its normal", "values": {"valence_offset_eV": 2.86, "conduction_offset_eV": -0.88, "work_of_separation_J_per_m2": 0.57, "shortest_distance_across_A": 2.25, "interface_dipole_eV": 2.18, "alignment": "straddling (type I), with the lower conduction edge in CaTe and the higher valence edge in CaTe"}, "standard_errors": {}, "definitions": {"valence_offset_eV": "The film's valence edge less the substrate's.", "conduction_offset_eV": "The film's conduction edge less the substrate's.", "work_of_separation_J_per_m2": "The energy to part the interface into two relaxed slabs, with the film still strained.", "shortest_distance_across_A": "The shortest distance between an atom of the substrate and one of the film.", "interface_dipole_eV": "How far joining raises the film's levels against the substrate's, from where a common vacuum level puts them."}, "search": ["the learned potential PET-MAD, with D3's dispersion, relaxed 32 placings, and has a work of separation of 0.58 J/m² for this one", "Ba₂TiO₄ ends, before relaxing and in one cell of its face, in BaO, O at 0.6 Å, BaTiO₂ at 1.3 Å, BaTiO₂ at 2.9 Å", "CaTe ends, before relaxing and in one cell of its face, in CaTe, CaTe at 3.2 Å"], "other_endings": [], "bonding": "shortest distance across 2.25 Å (Ca–O, the film's atom first); contacts within 1.17 times their covalent radii and 0.7 Å of both atoms' shortest: Ca–O 3.6 per nm² at 2.25–2.32 Å, Te–Ba 5.7 per nm² at 3.32–3.96 Å, Ca–Ba 1.4 per nm² at 3.93–4.04 Å", "structure": {"cell_A": [[6.096, 7.654, 0.0], [-12.191, 7.654, 0.0], [0.0, 0.0, 51.84]], "symbols": "Ba O O Ti Ba O O O O Ba Ti O O Ba Ba O O Ti Ba O O O O Ba Ti O O Ba Ba O O Ti Ba O O O O Ba Ti O O Ba Ba O O Ti Ba O O O O Ba Ti O O Ba Ba O O Ti Ba O O O O Ba Ti O O Ba Ba O O Ti Ba O O O O Ba Ti O O Ba Ba O O Ti Ba O O O O Ba Ti O O Ba Ba O O Ti Ba O O O O Ba Ti O O Ba Ba O O Ti Ba O O O O Ba Ti O O Ba Ba O O Ti Ba O O O O Ba Ti O O Ba Ba O O Ti Ba O O O O Ba Ti O O Ba Ba O O Ti Ba O O O O Ba Ti O O Ba Ca Te Ca Te Ca Te Ca Te Ca Te Ca Te Ca Te Ca Te Ca Te Ca Te Ca Te Ca Te Ca Te Ca Te Ca Te Ca Te Ca Te Ca Te Ca Te Ca Te Ca Te Ca Te Ca Te Ca Te Ca Te Ca Te Ca Te Ca Te Ca Te Ca Te Ca Te Ca Te Ca Te Ca Te Ca Te Ca Te Ca Te Ca Te Ca Te Ca Te Ca Te Ca Te", "substrate_atoms": 168, "positions_from_the_learned_potential_A": [[0.07, 11.18, 6.7], [-1.58, 9.35, 7.11], [-4.59, 8.99, 7.22], [-3.14, 9.85, 7.84], [-9.34, 6.55, 7.92], [-6.74, 5.92, 7.79], [-3.5, 11.65, 7.72], [0.0, 11.27, 9.39], [-2.96, 9.15, 9.54], [-0.22, 8.72, 9.38], [-6.41, 5.39, 9.47], [-4.91, 13.93, 10.04], [-7.85, 5.86, 10.5], [-3.6, 11.48, 10.77], [-3.36, 7.66, 11.84], [-5.16, 9.69, 11.96], [-2.0, 10.14, 12.47], [-0.47, 9.34, 13.05], [-6.73, 5.03, 13.13], [-4.05, 12.86, 13.15], [-6.85, 7.57, 13.21], [-3.47, 7.74, 14.63], [-0.17, 10.1, 14.69], [-3.58, 10.28, 14.71], [-3.75, 13.62, 14.79], [-2.21, 12.82, 15.37], [-5.16, 13.28, 15.88], [-6.95, 7.65, 16.0], [-0.63, 11.48, 17.08], [-2.42, 9.45, 17.2], [-5.37, 8.99, 17.71], [-3.83, 9.79, 18.29], [-10.1, 6.45, 18.37], [-7.41, 6.27, 18.39], [-4.11, 11.56, 18.45], [-0.73, 11.4, 19.87], [-3.53, 9.04, 19.93], [-0.84, 8.86, 19.95], [-7.11, 5.51, 20.03], [-5.57, 13.97, 20.61], [-8.52, 5.86, 21.12], [-4.22, 11.48, 21.24], [-4.02, 7.66, 22.39], [-5.78, 9.72, 22.22], [-2.68, 10.22, 23.05], [-1.16, 9.35, 23.53], [-7.27, 5.1, 23.81], [-4.68, 13.02, 24.05], [-7.23, 7.63, 23.58], [-3.98, 7.89, 25.34], [-0.82, 9.97, 25.19], [-4.07, 10.51, 25.38], [-4.24, 13.98, 25.56], [-2.71, 13.13, 26.12], [-5.57, 14.15, 26.78], [-7.34, 8.02, 26.26], [-6.02, 11.18, 6.7], [-7.68, 9.35, 7.11], [-10.68, 8.99, 7.22], [-9.23, 9.85, 7.84], [2.85, 6.55, 7.92], [-6.74, 13.57, 7.79], [2.6, 4.0, 7.72], [-6.09, 11.27, 9.39], [-9.06, 9.15, 9.54], [-6.31, 8.72, 9.38], [-6.41, 13.05, 9.47], [1.18, 6.27, 10.04], [4.34, 5.86, 10.5], [2.5, 3.82, 10.77], [-9.46, 7.66, 11.84], [0.94, 2.03, 11.96], [-8.1, 10.14, 12.47], [-6.57, 9.34, 13.05], [-6.73, 12.69, 13.13], [2.04, 5.21, 13.15], [5.35, 7.57, 13.21], [-9.56, 7.74, 14.63], [-6.26, 10.1, 14.69], [-9.67, 10.28, 14.71], [2.35, 5.97, 14.79], [3.88, 5.17, 15.37], [0.94, 5.62, 15.88], [5.24, 7.65, 16.0], [-6.72, 11.48, 17.08], [-8.52, 9.45, 17.2], [0.73, 1.34, 17.71], [-9.93, 9.79, 18.29], [2.1, 6.45, 18.37], [4.78, 6.27, 18.39], [1.98, 3.91, 18.45], [-6.83, 11.4, 19.87], [-9.62, 9.04, 19.93], [-6.94, 8.86, 19.95], [-7.11, 13.17, 20.03], [0.52, 6.31, 20.61], [3.67, 5.86, 21.12], [1.88, 3.83, 21.24], [-10.01, 7.66, 22.32], [0.28, 1.97, 22.42], [-8.67, 10.19, 22.92], [-7.09, 9.42, 23.4], [-7.27, 12.7, 23.55], [1.21, 5.31, 23.67], [4.47, 7.57, 23.64], [-9.8, 7.95, 25.01], [-6.61, 10.14, 25.0], [1.77, 2.72, 25.14], [1.7, 5.88, 25.35], [3.37, 5.28, 25.52], [0.61, 4.99, 26.5], [4.42, 7.61, 26.32], [0.07, 3.53, 6.7], [-1.58, 1.7, 7.11], [1.51, 8.99, 7.22], [-3.14, 2.2, 7.84], [-3.24, 6.55, 7.92], [-0.65, 5.92, 7.79], [-3.5, 4.0, 7.72], [0.0, 3.62, 9.39], [3.13, 9.15, 9.54], [-0.22, 1.07, 9.38], [-0.32, 5.39, 9.47], [-4.91, 6.27, 10.04], [-1.76, 5.86, 10.5], [-3.6, 3.82, 10.77], [2.73, 7.66, 11.84], [0.94, 9.69, 11.96], [-2.0, 2.49, 12.47], [-0.47, 1.69, 13.05], [-0.64, 5.03, 13.13], [-4.05, 5.21, 13.15], [-0.75, 7.57, 13.21], [2.63, 7.74, 14.63], [-0.17, 2.44, 14.69], [-3.58, 2.62, 14.71], [-3.75, 5.97, 14.79], [-2.21, 5.17, 15.37], [-5.16, 5.62, 15.88], [-0.86, 7.65, 16.0], [-0.63, 3.82, 17.08], [-2.42, 1.79, 17.2], [0.73, 8.99, 17.71], [2.26, 9.79, 18.29], [-4.0, 6.45, 18.37], [-1.32, 6.27, 18.39], [-4.11, 3.91, 18.45], [-0.73, 3.74, 19.87], [2.57, 9.04, 19.93], [-0.84, 1.21, 19.95], [-1.01, 5.51, 20.03], [-5.57, 6.31, 20.61], [-2.42, 5.86, 21.12], [-4.22, 3.83, 21.24], [2.02, 7.63, 22.35], [0.27, 9.74, 22.47], [-2.69, 2.56, 23.0], [-1.18, 1.65, 23.48], [-1.39, 4.97, 23.61], [-4.37, 5.3, 23.91], [-1.42, 7.56, 23.66], [1.63, 7.71, 25.57], [-0.81, 2.24, 25.12], [-4.29, 2.74, 25.35], [-4.36, 6.14, 25.56], [-3.05, 5.29, 26.51], [-6.03, 5.73, 26.15], [-1.14, 7.53, 26.31], [-0.7, 6.51, 44.96], [1.91, 8.15, 45.14], [1.91, 8.15, 41.92], [-0.71, 6.51, 41.87], [-0.71, 6.51, 38.71], [1.9, 8.15, 38.71], [1.9, 8.15, 35.52], [-0.71, 6.51, 35.52], [-0.7, 6.42, 32.47], [1.9, 8.19, 32.46], [1.99, 8.04, 29.48], [-0.78, 6.59, 29.47], [-5.06, 7.6, 44.96], [-2.44, 9.24, 45.14], [-2.45, 9.24, 41.92], [-5.06, 7.6, 41.87], [-5.06, 7.6, 38.71], [-2.45, 9.24, 38.71], [-2.45, 9.24, 35.52], [-5.06, 7.6, 35.52], [-5.11, 7.51, 32.28], [-2.47, 9.23, 32.5], [-2.54, 9.16, 29.57], [-5.16, 7.61, 29.03], [-9.41, 8.69, 44.96], [-6.8, 10.33, 45.14], [-6.8, 10.34, 41.92], [-9.41, 8.7, 41.87], [-9.42, 8.69, 38.71], [-6.8, 10.33, 38.71], [-6.8, 10.33, 35.52], [-9.42, 8.69, 35.52], [-9.42, 8.71, 32.21], [-6.8, 10.33, 32.41], [-6.84, 10.45, 29.41], [-9.49, 9.06, 28.78], [-1.57, 2.13, 44.96], [1.04, 3.77, 45.14], [1.04, 3.78, 41.92], [-1.58, 2.14, 41.87], [-1.58, 2.13, 38.71], [1.03, 3.77, 38.71], [1.03, 3.77, 35.52], [-1.58, 2.13, 35.52], [-1.54, 2.17, 32.23], [1.06, 3.78, 32.28], [0.88, 4.12, 28.62], [-1.63, 2.18, 28.97], [0.17, 10.88, 44.96], [-3.32, 4.87, 45.14], [-3.32, 4.87, 41.92], [0.16, 10.88, 41.87], [0.16, 10.88, 38.71], [-3.32, 4.87, 38.71], [-3.32, 4.87, 35.52], [0.16, 10.88, 35.52], [0.14, 10.94, 32.29], [-3.34, 4.85, 32.25], [-3.31, 4.9, 28.77], [0.25, 10.49, 28.85], [-4.19, 11.97, 44.96], [-7.67, 5.96, 45.14], [-7.67, 5.96, 41.92], [-4.19, 11.98, 41.87], [-4.19, 11.97, 38.71], [-7.68, 5.96, 38.71], [-7.68, 5.96, 35.52], [-4.19, 11.97, 35.52], [-4.16, 12.0, 32.32], [-7.7, 5.95, 32.27], [-7.43, 5.2, 27.89], [-4.07, 11.74, 29.08], [3.65, 5.41, 44.96], [-5.93, 14.71, 45.14], [-5.93, 14.71, 41.92], [3.65, 5.42, 41.87], [3.64, 5.41, 38.71], [-5.93, 14.71, 38.71], [-5.93, 14.71, 35.52], [3.64, 5.41, 35.52], [3.65, 5.43, 32.33], [-5.9, 14.71, 32.26], [-5.56, 14.5, 29.0], [3.72, 5.51, 29.17]], "relaxed_positions_A": [[0.07, 11.18, 6.7], [-1.58, 9.35, 7.11], [-4.59, 8.99, 7.22], [-3.14, 9.85, 7.84], [-9.34, 6.55, 7.92], [-6.74, 5.92, 7.79], [-3.5, 11.65, 7.72], [0.0, 11.27, 9.39], [-2.96, 9.15, 9.54], [-0.22, 8.72, 9.38], [-6.41, 5.39, 9.47], [-4.91, 13.93, 10.04], [-7.85, 5.86, 10.5], [-3.6, 11.48, 10.77], [-3.36, 7.66, 11.84], [-5.16, 9.69, 11.96], [-2.0, 10.14, 12.47], [-0.47, 9.34, 13.05], [-6.73, 5.03, 13.13], [-4.05, 12.86, 13.15], [-6.85, 7.57, 13.21], [-3.47, 7.74, 14.63], [-0.17, 10.1, 14.69], [-3.58, 10.28, 14.71], [-3.75, 13.62, 14.79], [-2.21, 12.82, 15.37], [-5.16, 13.28, 15.88], [-6.95, 7.65, 16.0], [-0.63, 11.48, 17.08], [-2.42, 9.45, 17.2], [-5.37, 8.99, 17.71], [-3.83, 9.79, 18.29], [-10.1, 6.45, 18.37], [-7.41, 6.27, 18.39], [-4.11, 11.56, 18.45], [-0.73, 11.4, 19.87], [-3.53, 9.04, 19.93], [-0.84, 8.86, 19.95], [-7.11, 5.51, 20.03], [-5.57, 13.97, 20.61], [-8.52, 5.86, 21.12], [-4.22, 11.48, 21.24], [-4.04, 7.66, 22.39], [-5.77, 9.73, 22.22], [-2.69, 10.22, 23.03], [-1.17, 9.35, 23.53], [-7.28, 5.1, 23.78], [-4.67, 13.01, 24.03], [-7.21, 7.63, 23.56], [-4.08, 7.88, 25.27], [-0.85, 9.97, 25.19], [-4.07, 10.51, 25.35], [-4.23, 13.97, 25.55], [-2.7, 13.12, 26.09], [-5.57, 14.15, 26.77], [-7.31, 8.01, 26.25], [-6.02, 11.18, 6.7], [-7.68, 9.35, 7.11], [-10.68, 8.99, 7.22], [-9.23, 9.85, 7.84], [2.85, 6.55, 7.92], [-6.74, 13.57, 7.79], [2.6, 4.0, 7.72], [-6.09, 11.27, 9.39], [-9.06, 9.15, 9.54], [-6.31, 8.72, 9.38], [-6.41, 13.05, 9.47], [1.18, 6.27, 10.04], [4.34, 5.86, 10.5], [2.5, 3.82, 10.77], [-9.46, 7.66, 11.84], [0.94, 2.03, 11.96], [-8.1, 10.14, 12.47], [-6.57, 9.34, 13.05], [-6.73, 12.69, 13.13], [2.04, 5.21, 13.15], [5.35, 7.57, 13.21], [-9.56, 7.74, 14.63], [-6.26, 10.1, 14.69], [-9.67, 10.28, 14.71], [2.35, 5.97, 14.79], [3.88, 5.17, 15.37], [0.94, 5.62, 15.88], [5.24, 7.65, 16.0], [-6.72, 11.48, 17.08], [-8.52, 9.45, 17.2], [0.73, 1.34, 17.71], [-9.93, 9.79, 18.29], [2.1, 6.45, 18.37], [4.78, 6.27, 18.39], [1.98, 3.91, 18.45], [-6.83, 11.4, 19.87], [-9.62, 9.04, 19.93], [-6.94, 8.86, 19.95], [-7.11, 13.17, 20.03], [0.52, 6.31, 20.61], [3.67, 5.86, 21.12], [1.88, 3.83, 21.24], [-10.02, 7.67, 22.31], [0.29, 1.96, 22.4], [-8.68, 10.18, 22.9], [-7.09, 9.41, 23.39], [-7.26, 12.69, 23.52], [1.19, 5.26, 23.64], [4.49, 7.56, 23.62], [-9.79, 7.93, 24.99], [-6.62, 10.14, 24.99], [1.78, 2.71, 25.13], [1.7, 5.86, 25.3], [3.36, 5.27, 25.48], [0.6, 5.03, 26.48], [4.42, 7.6, 26.3], [0.07, 3.53, 6.7], [-1.58, 1.7, 7.11], [1.51, 8.99, 7.22], [-3.14, 2.2, 7.84], [-3.24, 6.55, 7.92], [-0.65, 5.92, 7.79], [-3.5, 4.0, 7.72], [0.0, 3.62, 9.39], [3.13, 9.15, 9.54], [-0.22, 1.07, 9.38], [-0.32, 5.39, 9.47], [-4.91, 6.27, 10.04], [-1.76, 5.86, 10.5], [-3.6, 3.82, 10.77], [2.73, 7.66, 11.84], [0.94, 9.69, 11.96], [-2.0, 2.49, 12.47], [-0.47, 1.69, 13.05], [-0.64, 5.03, 13.13], [-4.05, 5.21, 13.15], [-0.75, 7.57, 13.21], [2.63, 7.74, 14.63], [-0.17, 2.44, 14.69], [-3.58, 2.62, 14.71], [-3.75, 5.97, 14.79], [-2.21, 5.17, 15.37], [-5.16, 5.62, 15.88], [-0.86, 7.65, 16.0], [-0.63, 3.82, 17.08], [-2.42, 1.79, 17.2], [0.73, 8.99, 17.71], [2.26, 9.79, 18.29], [-4.0, 6.45, 18.37], [-1.32, 6.27, 18.39], [-4.11, 3.91, 18.45], [-0.73, 3.74, 19.87], [2.57, 9.04, 19.93], [-0.84, 1.21, 19.95], [-1.01, 5.51, 20.03], [-5.57, 6.31, 20.61], [-2.42, 5.86, 21.12], [-4.22, 3.83, 21.24], [2.01, 7.63, 22.36], [0.28, 9.74, 22.49], [-2.69, 2.55, 22.99], [-1.17, 1.65, 23.46], [-1.42, 4.96, 23.65], [-4.37, 5.27, 23.87], [-1.43, 7.56, 23.65], [1.62, 7.7, 25.45], [-0.8, 2.25, 25.1], [-4.33, 2.73, 25.28], [-4.37, 6.12, 25.52], [-3.03, 5.31, 26.46], [-6.03, 5.68, 26.12], [-1.1, 7.52, 26.31], [-0.69, 6.5, 44.99], [1.92, 8.15, 45.16], [1.92, 8.15, 41.95], [-0.7, 6.51, 41.89], [-0.7, 6.51, 38.74], [1.91, 8.15, 38.74], [1.91, 8.15, 35.55], [-0.7, 6.51, 35.55], [-0.69, 6.42, 32.5], [1.91, 8.18, 32.48], [2.01, 8.04, 29.52], [-0.77, 6.59, 29.48], [-5.05, 7.6, 44.99], [-2.44, 9.24, 45.16], [-2.44, 9.24, 41.95], [-5.05, 7.6, 41.89], [-5.05, 7.6, 38.74], [-2.44, 9.24, 38.74], [-2.44, 9.24, 35.55], [-5.05, 7.6, 35.55], [-5.1, 7.52, 32.33], [-2.45, 9.23, 32.52], [-2.54, 9.15, 29.59], [-5.17, 7.59, 29.05], [-9.4, 8.69, 44.99], [-6.79, 10.33, 45.16], [-6.79, 10.34, 41.95], [-9.4, 8.7, 41.89], [-9.41, 8.69, 38.74], [-6.8, 10.33, 38.74], [-6.8, 10.33, 35.55], [-9.41, 8.69, 35.55], [-9.42, 8.71, 32.25], [-6.78, 10.33, 32.42], [-6.83, 10.44, 29.42], [-9.49, 9.07, 28.76], [-1.56, 2.13, 44.99], [1.05, 3.77, 45.16], [1.05, 3.77, 41.95], [-1.57, 2.14, 41.89], [-1.57, 2.13, 38.74], [1.04, 3.77, 38.74], [1.04, 3.77, 35.55], [-1.57, 2.13, 35.55], [-1.53, 2.17, 32.26], [1.07, 3.78, 32.29], [0.88, 4.15, 28.6], [-1.6, 2.17, 28.98], [0.18, 10.88, 44.99], [-3.31, 4.87, 45.16], [-3.31, 4.87, 41.95], [0.17, 10.88, 41.89], [0.17, 10.88, 38.74], [-3.31, 4.87, 38.74], [-3.31, 4.87, 35.55], [0.17, 10.88, 35.55], [0.15, 10.94, 32.33], [-3.34, 4.85, 32.26], [-3.29, 4.89, 28.73], [0.27, 10.45, 28.8], [-4.18, 11.97, 44.99], [-7.66, 5.96, 45.16], [-7.66, 5.96, 41.95], [-4.18, 11.98, 41.89], [-4.18, 11.97, 38.74], [-7.67, 5.96, 38.74], [-7.67, 5.96, 35.55], [-4.18, 11.97, 35.55], [-4.15, 12.0, 32.36], [-7.69, 5.96, 32.3], [-7.42, 5.15, 27.85], [-4.06, 11.74, 29.08], [3.66, 5.41, 44.99], [-5.92, 14.71, 45.16], [-5.92, 14.71, 41.95], [3.66, 5.42, 41.89], [3.65, 5.41, 38.74], [-5.92, 14.71, 38.74], [-5.92, 14.71, 35.55], [3.65, 5.41, 35.55], [3.66, 5.43, 32.36], [-5.89, 14.7, 32.27], [-5.55, 14.49, 29.0], [3.72, 5.5, 29.17]], "largest_force_eV_per_A": 0.051}, "notes_on_the_results": {"warnings": ["The joined cell has rearranged, moving an atom of Ca in CaTe by 1.6 Å, and another search could end elsewhere."]}, "run_times": ["structure search with the learned potential PET-MAD and D3 (252 atoms): 287 s on 16 vCPUs (Intel Xeon).", "r²SCAN+rVV10 potentials and edges of a bulk crystal in our DFT code, 2 runs (2 to 28 atoms): 4 to 15 s each on 16 vCPUs (AMD EPYC).", "HSE06 band edges of a bulk crystal in our DFT code (28 atoms): 9 s on 60 vCPUs (AMD EPYC).", "HSE06 band edges of a bulk crystal in our DFT code (2 atoms): 4 s on 16 vCPUs (AMD EPYC).", "r²SCAN+rVV10 relaxation of a slab in our DFT code, 3 runs (84 to 252 atoms): 71 to 1,425 s each on 16 vCPUs (Intel Xeon).", "r²SCAN+rVV10 single point of a slab in our DFT code, 3 runs (84 to 252 atoms): 33 to 647 s each on 16 vCPUs (AMD EPYC, Intel Xeon)."]}